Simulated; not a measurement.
{"formula": "PbZr3O8", "space_group": "I-42m", "property": "effective masses", "method": {"name": "r²SCAN without spin–orbit coupling or phonons, as the bare bands' conductivity masses, averaged over each edge's carriers at 300 K", "program": "The DFT code and BoltzTraP2 26.3.1", "known_error": "We have no test on bands as narrow as its holes', whose masses depend strongly on the functional, and whose real carriers often hop as small polarons, while in our tests the electrons' masses of 12 semiconductors were 8% off HSE06's."}, "notes": ["A carrier's mass is the harmonic mean over directions.", "The distance to the next band is the least at one k-point, among the states within 0.1 eV of the edge.", "Spin–orbit coupling on its heavy atoms can change the masses markedly.", "Coordinates of k are in the reciprocal axes of the conventional cell.", "The remaining notes are on the crystal's structure and ground state.", "The gap in r²SCAN is typically 20 to 30% too narrow, by our tests."], "values": {"electron_mass_mₑ": 1.0, "electron_masses_by_direction_mₑ": {"in the ab plane": 1.1, "along c": 0.98}, "electron_density_of_states_mass_mₑ": 0.96, "effective_density_of_conduction_states_at_300_K_per_cm3": 2.4e+19, "conduction_bottom_at": "Γ", "distance_to_the_next_conduction_band_eV": 2.34, "hole_mass_mₑ": 4.0, "hole_masses_by_direction_mₑ": {"in the ab plane": 3.4, "along c": 6.8}, "hole_density_of_states_mass_mₑ": 5.3, "effective_density_of_valence_states_at_300_K_per_cm3": 3.1e+20, "valence_top_at": "zone-boundary point k = (0, 0, 1)", "distance_to_the_next_valence_band_eV": 0.04}, "structure": {"cell": {"a": 5.143, "c": 10.653}, "sites": [["Pb", "2a", 0, 0, 0], ["Zr", "2b", 0, 0, 0.5], ["Zr", "4d", 0, 0.5, 0.25], ["O", "8i", 0.2284, 0.2284, 0.3429], ["O", "8i", 0.2474, 0.2474, 0.0982]], "relaxed_in": "r²SCAN", "starting_structure": "a guess, made by putting other elements into another crystal's structure, and relaxing or resizing it with learned potentials"}, "ground_state": {"method": "r²SCAN", "program": "dft", "energy_above_hull_meV_per_atom": 45, "magnetic_order": "none"}, "run_times": {"this_property": ["r²SCAN single point with band energies (12 atoms, 75 k-points, bands at 48 k-points): 11 s on 4 vCPUs (AMD EPYC).", "r²SCAN single point with band energies, 4 runs (12 atoms, 75 k-points): from 9 s to 12 s (both of those: bands at 320 k-points) on 16 vCPUs (AMD EPYC), summing to 43 s.", "BoltzTraP2, band interpolation and Boltzmann transport (12 atoms, 7 bands, 461 irreducible k-points): 7 s on 4 vCPUs (Intel Xeon).", "Together these used 13 vCPU-minutes."]}}